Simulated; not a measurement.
{"formula": "CsEu(BH4)3", "space_group": "P2_12_12", "property": "orbital make-up of the electronic states", "method": {"name": "r²SCAN, with Löwdin's projections of the states", "program": "our DFT code", "known_error": "In our tests on 61 crystals, our DFT code and VASP agreed within 0.05 eV on a centre and 1 point on a share nine times in ten, but another choice of orbitals often changes a share by 10 to 60% of itself, and typically moves a centre by 0.1 eV, or by 0.3 for an early metal's d and 0.7 for a metal's p."}, "notes": ["Our DFT code projects the states on free atoms' orbitals, made orthogonal by Löwdin's method, and our own script averages over energy, so counts and shares are approximate.", "A shell's centre is the mean energy of the middle 80% of its filled states, over all its element's atoms, and its marks are the means around their 10% and 90% points. Its count includes its share of the bonds, so a formally empty shell has one too.", "Energies are from the valence-band top, and states are counted down to −12 eV, or −17 for Cs 5p, Eu 5d and B 2p. A shell may have gaps between its marks, so its centre is a mean and needn't be a level. Weight in a distant band can pull a mark far out, and the centre too.", "The shares of the highest filled and the lowest empty state are means over any states that are degenerate with them. Those within 0.3 eV can differ, since a flatter band nearby can outweigh that state.", "The rest of the states lies in shells that aren't named, such as most elements' outer s, or in no orbital, as between the atoms. Most metals' empty p shells aren't projected on, so their neighbours' counts and shares take in part of that weight.", "The empty d shell of Cs isn't projected on, so the other atoms' shares take in part of that weight.", "The d shell of Eu is wide enough to take in part of the neighbours' states, so its weight in the filled states can be too high.", "These states are calculated without spin–orbit coupling, which would split Cs 5p and Eu 4f.", "The remaining notes are on the crystal's structure and ground state.", "r²SCAN can make the volume of a compound of divalent Eu 5% too small.", "r²SCAN puts europium's filled 4f states too high, so the real gap may be much wider than r²SCAN's.", "r²SCAN can choose the wrong magnetic order, or give one to a crystal that really has none."], "caution": "The crystal's structure or ground state is in some doubt; see the notes after the results.", "values": {"filled_shells": {"Cs 5p": {"electrons_per_atom": 6.0, "centre_eV": -10.05, "lower_mark_eV": -10.7, "upper_mark_eV": -9.6}, "Eu 5d": {"electrons_per_atom": 1.0, "centre_eV": -6.68, "lower_mark_eV": -10.7, "upper_mark_eV": -5.0}, "Eu 4f": {"electrons_per_atom": 7.0, "centre_eV": -0.06, "lower_mark_eV": -0.1, "upper_mark_eV": 0.0}, "B 2p": {"electrons_per_atom": 2.8, "centre_eV": -5.31, "lower_mark_eV": -6.1, "upper_mark_eV": -4.6}, "H 1s": {"electrons_per_atom": 1.0, "centre_eV": -6.48, "lower_mark_eV": -10.8, "upper_mark_eV": -4.7}}, "shares_within_0.3_eV_of_the_valence_band_top_percent": {"Eu 4f": 99}, "shares_within_0.3_eV_of_the_conduction_band_bottom_percent": {"Eu 5d": 71, "B 2p": 15, "H 1s": 5, "Eu 4f": 1, "the rest": 8}, "shares_of_the_highest_filled_state_percent": {"Eu 4f": 98, "H 1s": 1, "B 2p": 1}, "shares_of_the_lowest_empty_state_percent": {"Eu 5d": 71, "B 2p": 14, "H 1s": 5, "Eu 4f": 1, "the rest": 8}, "other_spins_edge_below_the_valence_band_top_eV": 4.43, "other_spins_edge_above_the_conduction_band_bottom_eV": 0.42, "top_and_bottom_have_opposite_spins": false}, "structure": {"cell": {"a": 7.811, "b": 8.139, "c": 6.028}, "sites": [["Cs", "2a", 0, 0, 0.0475], ["Eu", "2b", 0, 0.5, 0.4831], ["B", "2b", 0, 0.5, 0.9838], ["B", "4c", 0.19, 0.8121, 0.5653], ["H", "4c", 0.0741, 0.602, 0.0982], ["H", "4c", 0.1062, 0.4292, 0.8691], ["H", "4c", 0.0625, 0.7682, 0.6642], ["H", "4c", 0.1839, 0.2777, 0.323], ["H", "4c", 0.2019, 0.745, 0.3845], ["H", "4c", 0.1799, 0.9608, 0.5391]], "relaxed_in": "r²SCAN", "starting_structure": "a guess, made by putting other elements into another crystal's structure, and relaxing or resizing it with learned potentials"}, "ground_state": {"method": "r²SCAN", "program": "our DFT code", "energy_above_hull_meV_per_atom": 0, "magnetic_order": "ferromagnetic", "kind_of_order_is_decided_in_this_method": false}, "notes_on_the_results": {"notes": ["The highest energy at which Cs 5p holds most of the states is −9.65 eV, and the next band begins 3.10 eV above that.", "The remaining notes are on the crystal's structure and ground state.", "The magnetic order is undecided, since the lowest states are too close to rank with confidence.", "The gap depends on the order: in r²SCAN and on the same k-points, another state, with opposed spins and no net moment, has a gap that is 0.17 eV wider."]}, "run_times": {"this_property": ["Our DFT code, r²SCAN single point with density of states (34 atoms, 48 k-points, 441-point k-mesh for the density of states, spin-polarised): 3.1 min on 16 vCPUs (Intel Xeon)."]}}